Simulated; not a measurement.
{"property": "nucleation of a metal on a surface: a small cluster, flat against heaped", "metal": "In", "atoms": 4, "substrate": "bare Si(100), with buckled dimers (p(2×2))", "series": ["In clusters on bare Si(100), with buckled dimers (p(2×2)), by the number of atoms", "Clusters of 4 atoms on bare Si(100), with buckled dimers (p(2×2)), by the metal", "Clusters of 4 In atoms, by the substrate"], "slab": "The slab was cut from the bulk crystal, with 7 atomic layers and an H-capped back. The lowest 2 layers and their H are held. Its cell has 72 atoms. The p(2×2) buckling stands in for the real face's closely related c(4×2).", "method": "Plane-wave PAW DFT, with a dipole correction, a 2×2 k-mesh shifted off Γ and 0.03 eV of Gaussian smearing, from which the energies are extrapolated to none. r²SCAN+rVV10 (cutoff 510 eV) chose the structures. PBEsol (510 eV) and rev-vdW-DF2 (510 eV) relaxed those again wherever they give a value, with no wider search. All are on r²SCAN+rVV10's lattice. HSE06+D3(BJ) (510 eV) gives single points on r²SCAN+rVV10's structures. In the DFT code each final energy had a search for lower electronic states with collinear spins, which doesn't try every magnetic order. There is no spin–orbit, zero-point or thermal term, and no vibrations were calculated. The free atom is in each method's lowest state, which needn't be the real atom's.", "search": "The learned potentials PET-MAD-S v1.6.0 and PET-OMat-S v1.0.0 (with D3) and a third one relaxed 470 random, grown and altered starts, and any that split or came within 4.3 Å of its periodic image was dropped. r²SCAN+rVV10 at 450 eV on a 1×1 k-mesh shifted off Γ began to relax 18 of their low structures, and went on with 8, of which 6 had the full settings. A potential also chose some of the relaxations' steps, but every structure here ends on DFT's own forces (at most 0.06 eV/Å, or 0.08 in the other relaxed methods). In rev-vdW-DF2 the lone adatom is a lower one, at another site or spin than the one that is printed, from a separate search for its diffusion in the same cell. The clusters had no such search, so that is left out of the agreement on the binding's sign.", "definitions": "A cluster is heaped if an atom sits on top of others, or stands over 1.2 Å above one and clearly further from the slab, so an upright one counts. Any other is called flat, and can be tilted, puckered or even three-dimensional. Either may be a saddle. One under which a bond of the slab has parted counts apart, as reacted. Reactions, alloying and defects weren't searched for. But for their difference, the energies are of the lower of flat and heaped, and a positive binding is a gain.", "known_errors": "This method missed our own marks against measurements. In r²SCAN+rVV10, dimers' binding on metals had a median error of 47% (0.09 eV; always guessing the measured median gives 34%), too strong in 6 of 14, with the right sign in 10 of 11 changes over 0.1 eV. Lone atoms' binding, nearly all on metals, had a median error of 26% (0.53 eV; always guessing the measured median gives 15%), too strong in 21 of 26, with the right sign in 48 of 62 changes over 0.1 eV. Whether the flat cluster of six is the lower gave the observed wetting in 50 of 59 pairs, and wrongly said 'wets' in 9 and 'does not wet' in 0, while guessing that metals alone are wetted gets 50. No nitride, silica or passivated face was among these. A search of twice the effort from another seed, on 25 random pairs of this sort, ended over 0.1 eV lower for 8 of 129 structures and as much higher for 1 (by at most 1.2 eV, or 11% of that one's binding against free atoms). It found 6 forms that the first hadn't, and missed 3. With a denser mesh (and a metal one layer thicker) or a wider sheet, the binding per atom of 12 clusters of four against free atoms moved by at most 0.09 eV (2%). Heaped less flat moved by at most 0.11 eV (10% of its mean size), but for one case whose new search missed the lowest heap, by 2.0 eV.", "doubts": ["Some of these results are doubtful; see the notes after them."], "note": "Its flat form's atoms differ in height by 1.0 Å, so that form isn't a level layer.", "energies_eV": {"heaped less flat, for the whole cluster (positive if flat is lower)": {"r²SCAN+rVV10": 1.73, "PBEsol": 1.7, "rev-vdW-DF2": 1.52, "HSE06+D3(BJ)": 1.76}, "binding per atom, against lone adatoms": {"r²SCAN+rVV10": 0.27, "PBEsol": 0.15, "rev-vdW-DF2": 0.18, "HSE06+D3(BJ)": 0.32}, "binding of the last atom, against a lone adatom": {"r²SCAN+rVV10": 0.06, "PBEsol": -0.03, "rev-vdW-DF2": 0.05}, "binding per atom, against free atoms": {"r²SCAN+rVV10": 3.03, "PBEsol": 3.03, "rev-vdW-DF2": 2.76, "HSE06+D3(BJ)": 3.0}, "binding against two clusters, of 2 and 2 atoms": {"r²SCAN+rVV10": -0.61, "PBEsol": 0.55, "rev-vdW-DF2": 0.52, "HSE06+D3(BJ)": -0.29}}, "agreement_on_the_sign": {"heaped less flat, for the whole cluster (positive if flat is lower)": "all 4 methods agree", "binding per atom, against lone adatoms": "all 3 methods agree"}, "structures_in_r²SCAN+rVV10": {"surface_cell_ang": [[10.87, 0.0], [0.0, 10.87]], "flat": {"shape": "planar", "raised_atoms": 0, "distances_between_neighbours_ang": [2.91, 3.06, 3.17, 3.39], "each_atom's_nearest_in_the_slab_ang": ["Si 2.72, Si 2.78, Si 3.06", "Si 2.96, Si 2.96", "Si 2.69, Si 2.92", "Si 2.66, Si 2.75, Si 2.98"], "heights_over_the_clean_slab's_highest_atom_but_H_ang": [1.34, 2.25, 1.79, 1.23], "largest_move_of_a_slab_atom_but_H_ang": 0.55, "bader_charge_e": 1.15, "atoms'_Hirshfeld_moments_muB": [0.0, 0.0, 0.0, 0.0], "moment_of_the_cell_muB": 0.0, "highest_filled_and_lowest_empty_level_on_the_mesh_from_the_vacuum_eV": [-4.37, -3.94], "binding_within_the_cluster_lifted_off_and_frozen_eV": 4.34, "binding_of_that_frozen_cluster_to_the_slab_eV": 7.78, "distance_to_its_periodic_image_ang": 5.7, "atoms_from_its_middle_ang": ["In -0.02 0.77 -0.31", "In -0.42 -2.46 0.60", "In 2.36 -1.28 0.14", "In -1.92 2.97 -0.42"], "nearest_slab_atoms_ang": ["Si -1.74 5.17 -1.91", "Si 3.80 -0.30 -1.91", "Si 2.08 1.36 -1.94", "Si -4.20 2.42 -1.85", "Si -0.60 -1.27 -2.11", "Si 1.08 -2.94 -1.91", "Si -2.56 3.40 -3.29", "Si 0.35 0.52 -3.34"]}, "heaped": {"shape": "three-dimensional", "raised_atoms": 1, "distances_between_neighbours_ang": [2.9, 2.92, 3.07, 3.22, 3.25, 3.28], "each_atom's_nearest_in_the_slab_ang": ["Si 2.63", "Si 2.70, Si 2.72", "Si 5.15", "Si 2.61"], "heights_over_the_clean_slab's_highest_atom_but_H_ang": [2.3, 1.74, 4.47, 2.19], "largest_move_of_a_slab_atom_but_H_ang": 0.58, "bader_charge_e": 0.76, "atoms'_Hirshfeld_moments_muB": [0.0, 0.0, 0.0, 0.0], "moment_of_the_cell_muB": 0.0, "highest_filled_and_lowest_empty_level_on_the_mesh_from_the_vacuum_eV": [-4.63, -3.98], "binding_within_the_cluster_lifted_off_and_frozen_eV": 4.6, "binding_of_that_frozen_cluster_to_the_slab_eV": 5.79, "distance_to_its_periodic_image_ang": 7.8, "atoms_from_its_middle_ang": ["In 0.44 1.76 -0.38", "In 1.33 -1.29 -0.93", "In 0.02 -0.11 1.80", "In -1.78 -0.36 -0.48"], "nearest_slab_atoms_ang": ["Si -1.71 -1.10 -2.99", "Si 1.07 1.63 -2.93", "Si 2.76 -0.16 -2.93", "Si 0.12 -2.72 -2.90"]}}, "states_in_HSE06+D3(BJ)": {"flat": {"moment_of_the_cell_muB": 0.0, "highest_filled_and_lowest_empty_level_on_the_mesh_from_the_vacuum_eV": [-4.41, -3.69]}, "heaped": {"moment_of_the_cell_muB": 0.0, "highest_filled_and_lowest_empty_level_on_the_mesh_from_the_vacuum_eV": [-4.69, -3.73]}, "clean slab": {"band_edges_from_the_vacuum_on_a_2x2_mesh_through_Gamma_eV": [-5.52, -4.79]}, "D3's_part_of_heaped_less_flat_which_can_jump_with_coordination_eV": 0.25}, "lone_adatom": {"binding_against_the_free_atom_eV": {"r²SCAN+rVV10": 2.76, "PBEsol": 2.89, "rev-vdW-DF2": 2.58, "HSE06+D3(BJ)": 2.68}, "in_r²SCAN+rVV10": {"each_atom's_nearest_in_the_slab_ang": ["Si 2.72, Si 2.74, Si 3.05"], "heights_over_the_clean_slab's_highest_atom_but_H_ang": [1.41], "largest_move_of_a_slab_atom_but_H_ang": 0.42, "bader_charge_e": 0.44, "atoms'_Hirshfeld_moments_muB": [0.0], "moment_of_the_cell_muB": 1.0, "highest_filled_and_lowest_empty_level_on_the_mesh_from_the_vacuum_eV": [-4.73, -4.32]}}, "free_atom's_unpaired_electrons": {"r²SCAN+rVV10": 1.0, "PBEsol": 1.0, "rev-vdW-DF2": 1.0, "HSE06+D3(BJ)": 1.0}, "clean_slab_in_r²SCAN+rVV10": {"band_edges_from_the_vacuum_on_a_2x2_mesh_through_Gamma_eV": [-5.36, -4.98]}, "other_runs": "Those of the lone adatom, the clean slab and the other references are in this pair's record of two atoms, and each smaller cluster's in its own.", "notes_on_the_results": {"doubts": ["The program questioned the state or energy of the lone adatom in HSE06+D3(BJ) (dispersion_reference_change), the flat cluster in HSE06+D3(BJ) (dispersion_reference_change), the heaped cluster in HSE06+D3(BJ) (dispersion_reference_change) and the clean slab in HSE06+D3(BJ) (dispersion_reference_change)."]}, "run_times": ["relaxations with a learned potential, and not DFT, 5 runs (76 atoms): 1 to 10 s each on one shared H100.", "search for a cluster's structures on the learned potential PET-MAD-S v1.6.0 (76 atoms): 313 s on 8 vCPUs (Intel Xeon).", "search for a cluster's structures on the learned potential PET-OMat-S v1.0.0 (76 atoms): 341 s on 8 vCPUs (Intel Xeon).", "r²SCAN+rVV10 points of a first look at a cluster, in the DFT code, 10 runs (76 atoms): 56 to 170 s each on 8 vCPUs (AMD EPYC, AMD EPYC 9755, Intel Xeon).", "r²SCAN+rVV10 points of a first look at a cluster (first steps chosen on PET-MAD-S v1.6.0, corrected to them), in the DFT code, 5 runs (76 atoms): 90 to 327 s each on 8 vCPUs (AMD EPYC, AMD EPYC 9755, Intel Xeon).", "r²SCAN+rVV10 points of a first look at a cluster (first steps chosen on PET-OMat-S v1.0.0, corrected to them), in the DFT code, 3 runs (76 atoms): 88 to 106 s each on 8 vCPUs (AMD EPYC 9755).", "r²SCAN+rVV10 points that relax a cluster (first steps chosen on PET-MAD-S v1.6.0, corrected to them), in the DFT code (76 atoms): 57 s on 8 vCPUs (AMD EPYC).", "r²SCAN+rVV10 points that relax a cluster (first steps chosen on PET-OMat-S v1.0.0, corrected to them), in the DFT code, 2 runs (76 atoms): 94 to 173 s each on 8 vCPUs (Intel Xeon).", "r²SCAN+rVV10 points that relax a cluster, in the DFT code, 2 runs (76 atoms): 18 to 40 s each on 8 vCPUs (AMD EPYC, Intel Xeon).", "r²SCAN+rVV10 points that relax a cluster, with the search for lower states (first steps chosen on PET-MAD-S v1.6.0, corrected to them), in the DFT code (76 atoms): 132 s on 16 vCPUs (AMD EPYC).", "r²SCAN+rVV10 points that relax a cluster, with the search for lower states, in the DFT code, 4 runs (76 atoms): 247 to 1,157 s each on 16 vCPUs (Intel Xeon).", "r²SCAN+rVV10 points that relax a cluster, with the search for lower states (first steps chosen on PET-OMat-S v1.0.0, corrected to them), in the DFT code (76 atoms): 312 s on 16 vCPUs (Intel Xeon).", "PBEsol points that relax a cluster, with the search for lower states (first steps chosen on PET-MAD-S v1.6.0, corrected to them), in the DFT code (76 atoms): 272 s on 16 vCPUs (Intel Xeon).", "rev-vdW-DF2 points that relax a cluster, with the search for lower states (first steps chosen on PET-MAD-S v1.6.0, corrected to them), in the DFT code (76 atoms): 117 s on 16 vCPUs (AMD EPYC).", "HSE06+D3(BJ) single point of a cluster on its slab, with the search for lower states, in the DFT code, 2 runs (76 atoms): 27 to 31 s each on one H100.", "r²SCAN+rVV10 single points of a cluster lifted off its slab, with the search for lower states, in the DFT code, 2 runs (4 atoms): 216 to 706 s each on 8 vCPUs (AMD EPYC 9755).", "PBEsol points that relax a cluster, with the search for lower states, in the DFT code (76 atoms): 129 s on 16 vCPUs (Intel Xeon).", "rev-vdW-DF2 points that relax a cluster, with the search for lower states, in the DFT code (76 atoms): 195 s on 16 vCPUs (Intel Xeon)."]}